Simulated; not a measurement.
{"formula": "FrPdIO6", "space_group": "P312", "property": "orbital make-up of the electronic states", "method": {"name": "r²SCAN, with Löwdin's projections of the states", "program": "our DFT code", "known_error": "In our tests on 61 crystals, our DFT code and VASP agreed within 0.05 eV on a centre and 1 point on a share nine times in ten, but another choice of orbitals often changes a share by 10 to 60% of itself, and typically moves a centre by 0.1 eV, or by 0.3 for an early metal's d and 0.7 for a metal's p."}, "notes": ["Our DFT code projects the states on free atoms' orbitals, made orthogonal by Löwdin's method, and our own script averages over energy, so counts and shares are approximate.", "A shell's centre is the mean energy of the middle 80% of its filled states, over all its element's atoms, and its marks are the means around their 10% and 90% points. Its count includes its share of the bonds, so a formally empty shell has one too.", "What a shell has below the lowest energy that is counted, as in the 2s bands of N, O and F, is left out, so its count can be short.", "Energies are from the valence-band top, and states are counted down to −12 eV. A shell may have gaps between its marks, so its centre is a mean and needn't be a level. Weight in a distant band can pull a mark far out, and the centre too.", "The shares of the highest filled and the lowest empty state are means over any states that are degenerate with them. Those within 0.3 eV can differ, since a flatter band nearby can outweigh that state.", "The rest of the states lies in shells that aren't named, such as most elements' outer s, or in no orbital, as between the atoms. Most metals' empty p shells aren't projected on, so their neighbours' counts and shares take in part of that weight.", "These states are calculated without spin–orbit coupling, which would split I 5p.", "The remaining notes are on the crystal's structure and ground state.", "Nearly all the compounds of Fr from which the hull is built are copies of like elements' compounds, so a missing competing phase is likelier than usual.", "In our tests on compounds of Rh, Ir, Pd, Pt or Au with oxygen or a halogen, the gap in r²SCAN was typically 30 to 50% narrower than HSE06's, which may itself be too wide."], "values": {"filled_shells": {"Pd 4d": {"electrons_per_atom": 7.9, "centre_eV": -3.41, "lower_mark_eV": -6.2, "upper_mark_eV": -0.4}, "I 5p": {"electrons_per_atom": 1.5, "centre_eV": -6.22, "lower_mark_eV": -7.0, "upper_mark_eV": -3.1}, "O 2p": {"electrons_per_atom": 4.9, "centre_eV": -2.71, "lower_mark_eV": -6.2, "upper_mark_eV": -0.6}}, "shares_within_0.3_eV_of_the_valence_band_top_percent": {"O 2p": 70, "Pd 4d": 27, "I 5p": 1, "the rest": 2}, "shares_within_0.3_eV_of_the_conduction_band_bottom_percent": {"O 2p": 48, "Pd 4d": 41, "I 5p": 3, "the rest": 8}, "shares_of_the_highest_filled_state_percent": {"O 2p": 72, "Pd 4d": 25, "I 5p": 1, "the rest": 2}, "shares_of_the_lowest_empty_state_percent": {"O 2p": 46, "Pd 4d": 41, "I 5p": 3, "the rest": 9}}, "structure": {"cell": {"a": 5.161, "c": 7.033}, "sites": [["Fr", "1a", 0, 0, 0], ["Pd", "1d", "1/3", "2/3", 0.5], ["I", "1f", "2/3", "1/3", 0.5], ["O", "6l", 0.3793, 0.0153, 0.6529]], "relaxed_in": "r²SCAN", "starting_structure": "a guess, made by putting other elements into another crystal's structure, with its cell estimated from like compounds, by learned potentials and a fit to DFT's volumes"}, "ground_state": {"method": "r²SCAN", "program": "our DFT code", "energy_above_hull_meV_per_atom": 0, "magnetic_order": "none"}, "run_times": {"this_property": ["Our DFT code, r²SCAN single point with density of states (9 atoms, 144 k-points, 1,352-point k-mesh for the density of states): 24 s on 16 vCPUs (Intel Xeon)."]}}